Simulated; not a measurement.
{"material": "Pnma LaAsTe(001) on Cmce Ba₅Sb₄(001)", "family": "junctions of semiconductors and insulators", "design": {"substrate": "Ba5Sb4", "film": "LaAsTe", "fit": 1}, "method": "One abrupt interface between two stoichiometric slabs in vacuum, at 0 K, with the film strained to the substrate. Indices are on the axes of each space group's standard setting. Each crystal was relaxed beforehand in r²SCAN+rVV10 in VASP. The learned potential PET-MAD ranked its faces and endings, and with D3 chose the arrangement, and but for magnetic metals and some other magnets set the film's thinning and inner displacements and each slab's far face, which DFT holds as they are. r²SCAN+rVV10 in our DFT code (PAW, 480 eV, dipole correction) relaxed up to 6 Å on each side of the interface, and the same atoms of each slab alone, for up to three pairs of endings. The values are those of the pair with the highest work of separation less the cost of its two cuts, which is the potential's less what the bare slabs gain in DFT. Band edges are those of the unstrained bulk crystals in HSE06, plus any spin–orbit shift, lined up by the atoms' potentials in each slab's middle, and followed to the interface along any field there. The spin–orbit shifts of LaAsTe are HSE06's own, on that build. They're how far the whole zone's edges move, against the mean potential, when the coupling is turned on. The spin–orbit shifts of Ba₅Sb₄ are from r²SCAN in VASP.", "check_against_measurements": {"summary": "The valence offsets were compared with published measurements on 103 pairs, whatever face was measured, and the conduction offsets on 40, many of them derived from measured gaps. They were 0.91 and 0.93 eV off (root mean square). Half of the valence offsets were within 0.38 eV, but 19 missed by over 1 eV, and the worst by 3.9 eV. Sorted afterwards, those with a face that is said to be made neutral by a partly filled plane, or with a warning of a field, did no better than predicting no change, and those with a gap of over 6 eV were about 1.2 eV off. The work and the dipole are unchecked. About a fifth of the library was added after this comparison: most of its magnets, ordered alloys and semimetals, every crystal of over 24 atoms, and those with Pr, Nd or a noble gas.", "properties": {"valence offset": {"bar": "missed, with a mean error in a change of 0.92 eV, against a bar of 0.35 and 1.76 for predicting no change", "least_change_taken_as_resolved": "0.95 eV"}, "conduction offset": {"bar": "missed, with a mean error in a change of 0.70 eV, against a bar of 0.35 and 1.42 for predicting no change", "least_change_taken_as_resolved": "0.95 eV"}}}, "known_limit": "Our DFT code often warns that a k-mesh, which is shifted off Γ, lacks the crystal's symmetry. For 107 bulk crystals with that warning, the HSE06 gaps were within 0.1 eV of VASP's. Its effect on the slabs is untested.", "warnings": ["Nothing tests how far the two crystals would react in time, or whether this interface could be grown. Other faces, endings or oxygen contents can give very different values."], "caution": "Some of these results are doubtful; see the notes after them.", "substrate": {"formula": "Ba5Sb4", "space_group": "Cmce", "lattice_lengths_A": [17.812, 9.064, 9.107], "face": "(001)", "cells_in_the_ending": 1, "outer_planes_before_relaxing": "Ba₂, Sb at 0.5 Å, BaSb₂ at 1.5 Å, Sb at 2.5 Å", "on_the_relaxed_bare_face": "each element's outermost atom lies at a depth of 0.0 Å for Ba and 0.5 Å for Sb", "hse06_gap_eV": 0.7, "r2scan_rvv10_gap_without_spin_orbit_coupling_eV": 0.46, "spin_orbit_coupling_included": true, "bare_ionisation_energy_eV": 2.47, "bare_electron_affinity_eV": 1.77}, "film": {"formula": "LaAsTe", "space_group": "Pnma", "lattice_lengths_A": [7.898, 4.183, 10.36], "face": "(001)", "cells_in_the_ending": 1, "outer_planes_before_relaxing": "LaTe, As at 1.2 Å, As at 2.0 Å", "on_the_relaxed_bare_face": "each element's outermost atom lies at a depth of 0.0 Å for Te, 0.5 Å for La and 1.1 Å for As", "note": "The lattice lengths are the unstrained crystal's, and the bare levels the strained film's.", "hse06_gap_eV": 0.4, "r2scan_rvv10_gap_without_spin_orbit_coupling_eV": 0.27, "spin_orbit_coupling_included": true, "bare_ionisation_energy_eV": 4.11, "bare_electron_affinity_eV": 3.71}, "fit": "5 cells of LaAsTe(001) on 2 of Ba₅Sb₄(001), with [1-10] along [010], in 161.5 Å² and 240 atoms; the film is strained by +2.4% and −4.5% in the plane and +0.7% along its normal", "values": {"valence_offset_eV": -0.18, "conduction_offset_eV": -0.48, "work_of_separation_J_per_m2": 0.98, "shortest_distance_across_A": 3.17, "interface_dipole_eV": 1.46, "alignment": "staggered (type II), with the lower conduction edge in LaAsTe and the higher valence edge in Ba₅Sb₄"}, "standard_errors": {"valence_offset_eV": 0.2, "conduction_offset_eV": 0.2, "interface_dipole_eV": 0.2}, "definitions": {"valence_offset_eV": "The film's valence edge less the substrate's.", "conduction_offset_eV": "The film's conduction edge less the substrate's.", "work_of_separation_J_per_m2": "The energy to part the interface into two relaxed slabs, with the film still strained.", "shortest_distance_across_A": "The shortest distance between an atom of the substrate and one of the film.", "interface_dipole_eV": "How far joining raises the film's levels against the substrate's, from where a common vacuum level puts them.", "standard_errors": "Rough allowances for tied endings, a field in a slab, charge in r²SCAN's bands or a semimetal's gap on the k-mesh. They aren't statistical, and leave out the method's own error."}, "search": ["the learned potential PET-MAD, with D3's dispersion, relaxed 32 placings, and has a work of separation of 0.99 J/m² for this one", "Ba₅Sb₄ ends, before relaxing and in one cell of its face, in Ba₂, Sb at 0.5 Å, BaSb₂ at 1.5 Å, Sb at 2.5 Å", "LaAsTe ends, before relaxing and in one cell of its face, in LaTe, As at 1.2 Å, As at 2.0 Å"], "other_endings": [], "bonding": "shortest distance across 3.17 Å (Te–Ba, the film's atom first); contacts within 1.17 times their covalent radii and 0.7 Å of both atoms' shortest: Te–Ba 5.6 per nm² at 3.17–3.69 Å, La–Sb 3.7 per nm² at 3.21–3.72 Å, As–Ba 3.1 per nm² at 3.32–3.70 Å, La–Ba 1.2 per nm² at 3.93–3.99 Å", "structure": {"cell_A": [[9.064, 0.0, 0.0], [0.0, 17.812, 0.0], [0.0, 0.0, 60.48]], "symbols": "Ba Ba Sb Ba Sb Sb Sb Ba Ba Ba Ba Sb Ba Sb Sb Sb Ba Ba Ba Ba Sb Ba Sb Sb Sb Ba Ba Ba Ba Sb Ba Sb Sb Sb Ba Ba Ba Ba Sb Ba Sb Sb Sb Ba Ba Ba Ba Sb Ba Sb Sb Sb Ba Ba Ba Ba Sb Ba Sb Sb Sb Ba Ba Ba Ba Sb Ba Sb Sb Sb Ba Ba Ba Ba Sb Ba Sb Sb Sb Ba Ba Ba Ba Sb Ba Sb Sb Sb Ba Ba La Te As As Te La La Te As As Te La La Te As As Te La La Te As As Te La La Te As As Te La La Te As As Te La La Te As As Te La La Te As As Te La La Te As As Te La La Te As As Te La La Te As As Te La La Te As As Te La La Te As As Te La La Te As As Te La La Te As As Te La La Te As As Te La La Te As As Te La La Te As As Te La La Te As As Te La La Te As As Te La La Te As As Te La La Te As As Te La La Te As As Te La La Te As As Te La La Te As As Te La", "substrate_atoms": 90, "positions_from_the_learned_potential_A": [[1.31, 6.17, 6.6], [5.84, 2.75, 6.61], [3.6, 0.01, 6.99], [0.12, 0.01, 7.84], [8.87, 3.47, 7.86], [4.34, 5.45, 7.86], [5.65, 0.0, 9.01], [2.87, 2.6, 9.44], [7.41, 6.31, 9.44], [7.5, 2.56, 10.96], [2.97, 6.34, 10.96], [1.02, 0.0, 11.4], [4.53, 0.0, 12.43], [9.06, 5.37, 12.43], [4.53, 3.54, 12.43], [8.04, 0.0, 13.46], [6.07, 6.3, 13.94], [1.54, 2.6, 13.94], [1.54, 6.3, 15.48], [6.07, 2.6, 15.48], [3.51, 0.0, 15.96], [0.0, 0.0, 16.99], [0.0, 3.54, 16.99], [4.53, 5.37, 16.99], [5.56, 0.0, 18.02], [2.99, 2.6, 18.5], [7.52, 6.3, 18.5], [7.52, 2.6, 20.03], [2.99, 6.3, 20.03], [1.02, 0.0, 20.51], [4.53, 0.0, 21.54], [9.06, 5.37, 21.54], [4.53, 3.54, 21.54], [8.04, 0.0, 22.57], [6.05, 6.33, 23.02], [1.56, 2.66, 23.15], [1.3, 6.24, 24.73], [6.02, 2.56, 24.57], [3.2, 17.7, 24.96], [8.7, 17.78, 26.08], [8.82, 3.55, 26.46], [4.36, 5.25, 25.78], [5.21, 17.47, 27.0], [3.1, 2.4, 27.44], [6.93, 6.29, 27.74], [5.84, 15.08, 6.6], [1.31, 11.66, 6.61], [8.13, 8.92, 6.99], [4.65, 8.91, 7.84], [4.34, 12.37, 7.86], [8.87, 14.36, 7.86], [1.11, 8.91, 9.01], [7.41, 11.51, 9.44], [2.88, 15.21, 9.44], [2.97, 11.47, 10.96], [7.5, 15.25, 10.96], [5.56, 8.91, 11.4], [0.0, 8.91, 12.43], [4.53, 14.27, 12.43], [0.0, 12.44, 12.43], [3.51, 8.91, 13.46], [1.54, 15.21, 13.94], [6.07, 11.51, 13.94], [6.07, 15.21, 15.48], [1.54, 11.51, 15.48], [8.04, 8.91, 15.96], [4.53, 8.91, 16.99], [4.53, 12.44, 16.99], [9.06, 14.27, 16.99], [1.02, 8.91, 18.02], [7.52, 11.51, 18.5], [2.99, 15.21, 18.5], [2.99, 11.51, 20.03], [7.52, 15.21, 20.03], [5.56, 8.91, 20.51], [0.0, 8.91, 21.54], [4.53, 14.27, 21.54], [0.0, 12.44, 21.54], [3.51, 8.91, 22.57], [1.5, 15.27, 22.88], [6.23, 11.58, 23.15], [5.54, 14.95, 24.81], [1.62, 11.45, 24.53], [7.89, 8.96, 25.13], [4.42, 8.8, 26.14], [4.07, 12.49, 26.88], [8.71, 14.14, 25.37], [1.01, 8.8, 27.04], [8.04, 11.73, 27.56], [1.98, 15.26, 27.54], [3.34, 3.74, 53.28], [0.42, 2.96, 53.88], [7.89, 5.94, 52.66], [4.05, 1.16, 51.68], [2.48, 4.16, 50.34], [8.42, 3.47, 50.6], [3.05, 1.65, 48.48], [8.05, 5.87, 48.45], [0.43, 2.89, 47.3], [2.56, 4.14, 46.44], [4.0, 1.16, 45.3], [9.0, 5.39, 45.27], [3.56, 3.61, 43.26], [0.37, 2.95, 43.23], [8.0, 5.92, 42.09], [4.06, 1.11, 41.23], [2.61, 4.09, 40.08], [8.49, 3.43, 40.05], [3.05, 1.65, 38.05], [8.05, 5.87, 38.02], [0.43, 2.89, 36.87], [2.56, 4.14, 36.01], [4.0, 1.16, 34.86], [9.0, 5.39, 34.84], [3.58, 3.61, 32.85], [0.42, 2.9, 32.89], [8.02, 5.86, 31.56], [4.08, 1.16, 30.77], [2.55, 4.29, 29.92], [8.67, 3.28, 29.76], [5.15, 7.3, 53.28], [2.23, 6.53, 53.88], [0.64, 9.5, 52.66], [5.86, 4.72, 51.68], [4.3, 7.72, 50.34], [1.17, 7.03, 50.6], [4.87, 5.21, 48.48], [0.8, 9.43, 48.45], [2.25, 6.46, 47.3], [4.38, 7.71, 46.44], [5.81, 4.73, 45.3], [1.75, 8.95, 45.27], [5.37, 7.17, 43.26], [2.18, 6.51, 43.23], [0.74, 9.49, 42.09], [5.87, 4.67, 41.23], [4.42, 7.66, 40.08], [1.24, 6.99, 40.05], [4.87, 5.21, 38.05], [0.8, 9.43, 38.02], [2.25, 6.46, 36.87], [4.38, 7.71, 36.01], [5.81, 4.73, 34.86], [1.75, 8.95, 34.84], [5.4, 7.17, 32.72], [2.24, 6.52, 32.91], [0.69, 9.49, 31.63], [5.94, 4.69, 30.67], [4.31, 7.79, 29.43], [1.29, 7.09, 29.84], [6.96, 10.86, 53.28], [4.05, 10.09, 53.88], [2.46, 13.07, 52.66], [7.68, 8.28, 51.68], [6.11, 11.28, 50.34], [2.99, 10.59, 50.6], [6.68, 8.77, 48.48], [2.61, 13.0, 48.45], [4.06, 10.02, 47.3], [6.19, 11.27, 46.44], [7.62, 8.29, 45.3], [3.56, 12.51, 45.27], [7.18, 10.73, 43.26], [4.0, 10.07, 43.23], [2.56, 13.05, 42.09], [7.68, 8.24, 41.23], [6.24, 11.22, 40.08], [3.05, 10.55, 40.05], [6.68, 8.77, 38.05], [2.61, 13.0, 38.02], [4.06, 10.02, 36.87], [6.19, 11.27, 36.01], [7.62, 8.29, 34.86], [3.56, 12.51, 34.84], [7.18, 10.73, 32.89], [3.96, 10.06, 32.83], [2.59, 12.99, 31.62], [7.64, 8.25, 30.74], [6.05, 11.07, 29.95], [2.96, 10.66, 29.58], [8.78, 14.42, 53.28], [5.86, 13.65, 53.88], [4.27, 16.63, 52.66], [0.42, 11.84, 51.68], [7.92, 14.84, 50.34], [4.8, 14.15, 50.6], [8.49, 12.34, 48.48], [4.43, 16.56, 48.45], [5.87, 13.58, 47.3], [8.0, 14.83, 46.44], [0.37, 11.85, 45.3], [5.37, 16.08, 45.27], [9.0, 14.3, 43.26], [5.81, 13.63, 43.23], [4.37, 16.61, 42.09], [0.43, 11.8, 41.23], [8.05, 14.78, 40.08], [4.86, 14.12, 40.05], [8.49, 12.34, 38.05], [4.43, 16.56, 38.02], [5.87, 13.58, 36.87], [8.0, 14.83, 36.01], [0.37, 11.85, 34.86], [5.37, 16.08, 34.84], [9.03, 14.28, 32.76], [5.84, 13.63, 32.87], [4.4, 16.57, 31.65], [0.41, 11.84, 30.76], [8.05, 14.76, 29.43], [5.04, 14.02, 29.75], [1.52, 0.17, 53.28], [7.67, 17.21, 53.88], [6.08, 2.38, 52.66], [2.24, 15.41, 51.68], [0.67, 0.59, 50.34], [6.61, 17.72, 50.6], [1.24, 15.9, 48.48], [6.24, 2.31, 48.45], [7.69, 17.14, 47.3], [0.75, 0.58, 46.44], [2.18, 15.41, 45.3], [7.19, 1.83, 45.27], [1.75, 0.05, 43.26], [7.62, 17.2, 43.23], [6.18, 2.36, 42.09], [2.25, 15.36, 41.23], [0.8, 0.53, 40.08], [6.68, 17.68, 40.05], [1.24, 15.9, 38.05], [6.24, 2.31, 38.02], [7.69, 17.14, 36.87], [0.75, 0.58, 36.01], [2.18, 15.41, 34.86], [7.19, 1.83, 34.84], [1.79, 0.03, 32.77], [7.69, 17.17, 32.87], [6.19, 2.34, 31.6], [2.35, 15.35, 30.79], [0.78, 0.42, 29.33], [6.65, 17.61, 29.84]], "relaxed_positions_A": [[1.31, 6.17, 6.6], [5.84, 2.75, 6.61], [3.6, 0.01, 6.99], [0.12, 0.01, 7.84], [8.87, 3.47, 7.86], [4.34, 5.45, 7.86], [5.65, 0.0, 9.01], [2.87, 2.6, 9.44], [7.41, 6.31, 9.44], [7.5, 2.56, 10.96], [2.97, 6.34, 10.96], [1.02, 0.0, 11.4], [4.53, 0.0, 12.43], [9.06, 5.37, 12.43], [4.53, 3.54, 12.43], [8.04, 0.0, 13.46], [6.07, 6.3, 13.94], [1.54, 2.6, 13.94], [1.54, 6.3, 15.48], [6.07, 2.6, 15.48], [3.51, 0.0, 15.96], [0.0, 0.0, 16.99], [0.0, 3.54, 16.99], [4.53, 5.37, 16.99], [5.56, 0.0, 18.02], [2.99, 2.6, 18.5], [7.52, 6.3, 18.5], [7.52, 2.6, 20.03], [2.99, 6.3, 20.03], [1.02, 0.0, 20.51], [4.53, 0.0, 21.54], [9.06, 5.37, 21.54], [4.53, 3.54, 21.54], [8.04, 0.0, 22.57], [6.03, 6.32, 23.0], [1.53, 2.64, 23.12], [1.31, 6.24, 24.72], [6.01, 2.55, 24.58], [3.2, 17.71, 24.97], [8.71, 17.77, 26.07], [8.85, 3.55, 26.47], [4.37, 5.27, 25.82], [5.25, 17.48, 26.96], [3.12, 2.41, 27.46], [6.95, 6.28, 27.74], [5.84, 15.08, 6.6], [1.31, 11.66, 6.61], [8.13, 8.92, 6.99], [4.65, 8.91, 7.84], [4.34, 12.37, 7.86], [8.87, 14.36, 7.86], [1.11, 8.91, 9.01], [7.41, 11.51, 9.44], [2.88, 15.21, 9.44], [2.97, 11.47, 10.96], [7.5, 15.25, 10.96], [5.56, 8.91, 11.4], [0.0, 8.91, 12.43], [4.53, 14.27, 12.43], [0.0, 12.44, 12.43], [3.51, 8.91, 13.46], [1.54, 15.21, 13.94], [6.07, 11.51, 13.94], [6.07, 15.21, 15.48], [1.54, 11.51, 15.48], [8.04, 8.91, 15.96], [4.53, 8.91, 16.99], [4.53, 12.44, 16.99], [9.06, 14.27, 16.99], [1.02, 8.91, 18.02], [7.52, 11.51, 18.5], [2.99, 15.21, 18.5], [2.99, 11.51, 20.03], [7.52, 15.21, 20.03], [5.56, 8.91, 20.51], [0.0, 8.91, 21.54], [4.53, 14.27, 21.54], [0.0, 12.44, 21.54], [3.51, 8.91, 22.57], [1.48, 15.27, 22.86], [6.2, 11.56, 23.13], [5.55, 14.94, 24.79], [1.61, 11.44, 24.53], [7.89, 8.96, 25.12], [4.42, 8.8, 26.16], [4.1, 12.47, 26.88], [8.73, 14.16, 25.41], [1.01, 8.83, 27.01], [8.02, 11.72, 27.57], [2.04, 15.28, 27.53], [3.34, 3.73, 53.32], [0.43, 2.96, 53.92], [7.9, 5.94, 52.69], [4.05, 1.15, 51.72], [2.49, 4.15, 50.38], [8.43, 3.46, 50.64], [3.06, 1.65, 48.52], [8.05, 5.87, 48.49], [0.44, 2.89, 47.34], [2.57, 4.14, 46.48], [4.0, 1.16, 45.33], [9.0, 5.39, 45.31], [3.56, 3.61, 43.3], [0.37, 2.94, 43.27], [8.0, 5.92, 42.12], [4.06, 1.11, 41.27], [2.62, 4.09, 40.12], [8.49, 3.43, 40.08], [3.06, 1.65, 38.08], [8.05, 5.87, 38.05], [0.44, 2.89, 36.9], [2.57, 4.14, 36.04], [4.0, 1.16, 34.9], [9.0, 5.39, 34.87], [3.58, 3.62, 32.91], [0.42, 2.9, 32.9], [8.01, 5.85, 31.61], [4.09, 1.15, 30.81], [2.54, 4.26, 29.97], [8.65, 3.29, 29.76], [5.15, 7.3, 53.32], [2.24, 6.52, 53.92], [0.65, 9.5, 52.69], [5.87, 4.72, 51.72], [4.3, 7.72, 50.38], [1.18, 7.03, 50.64], [4.87, 5.21, 48.52], [0.8, 9.43, 48.49], [2.25, 6.45, 47.34], [4.38, 7.7, 46.48], [5.81, 4.72, 45.33], [1.75, 8.95, 45.31], [5.38, 7.17, 43.3], [2.19, 6.51, 43.27], [0.75, 9.48, 42.12], [5.88, 4.67, 41.27], [4.43, 7.65, 40.12], [1.24, 6.99, 40.08], [4.87, 5.21, 38.08], [0.8, 9.43, 38.05], [2.25, 6.45, 36.9], [4.38, 7.7, 36.04], [5.81, 4.72, 34.9], [1.75, 8.95, 34.87], [5.39, 7.18, 32.78], [2.22, 6.52, 32.9], [0.73, 9.46, 31.68], [5.9, 4.68, 30.72], [4.32, 7.76, 29.49], [1.29, 7.04, 29.79], [6.97, 10.86, 53.32], [4.05, 10.09, 53.92], [2.46, 13.06, 52.69], [7.68, 8.28, 51.72], [6.11, 11.28, 50.38], [2.99, 10.59, 50.64], [6.68, 8.77, 48.52], [2.62, 12.99, 48.49], [4.06, 10.01, 47.34], [6.19, 11.27, 46.48], [7.63, 8.29, 45.33], [3.56, 12.51, 45.31], [7.19, 10.73, 43.3], [4.0, 10.07, 43.27], [2.56, 13.04, 42.12], [7.69, 8.23, 41.27], [6.24, 11.22, 40.12], [3.06, 10.55, 40.08], [6.68, 8.77, 38.08], [2.62, 12.99, 38.05], [4.06, 10.01, 36.9], [6.19, 11.27, 36.04], [7.63, 8.29, 34.9], [3.56, 12.51, 34.87], [7.18, 10.72, 32.93], [3.95, 10.06, 32.83], [2.61, 12.96, 31.69], [7.64, 8.27, 30.76], [6.07, 11.1, 30.0], [2.99, 10.64, 29.59], [8.78, 14.42, 53.32], [5.86, 13.65, 53.92], [4.27, 16.63, 52.69], [0.43, 11.84, 51.72], [7.92, 14.84, 50.38], [4.8, 14.15, 50.64], [8.5, 12.33, 48.52], [4.43, 16.56, 48.49], [5.88, 13.58, 47.34], [8.01, 14.83, 46.48], [0.38, 11.85, 45.33], [5.38, 16.07, 45.31], [9.0, 14.29, 43.3], [5.81, 13.63, 43.27], [4.37, 16.61, 42.12], [0.44, 11.8, 41.27], [8.05, 14.78, 40.12], [4.87, 14.11, 40.08], [8.5, 12.33, 38.08], [4.43, 16.56, 38.05], [5.88, 13.58, 36.9], [8.01, 14.83, 36.04], [0.38, 11.85, 34.9], [5.38, 16.07, 34.87], [9.03, 14.28, 32.81], [5.84, 13.64, 32.88], [4.43, 16.54, 31.71], [0.42, 11.84, 30.81], [8.07, 14.76, 29.48], [5.03, 14.02, 29.74], [1.53, 0.17, 53.32], [7.68, 17.21, 53.92], [6.09, 2.38, 52.69], [2.24, 15.4, 51.72], [0.67, 0.59, 50.38], [6.62, 17.71, 50.64], [1.24, 15.9, 48.52], [6.24, 2.31, 48.49], [7.69, 17.14, 47.34], [0.75, 0.58, 46.48], [2.19, 15.41, 45.33], [7.19, 1.82, 45.31], [1.75, 0.04, 43.3], [7.63, 17.19, 43.27], [6.19, 2.36, 42.12], [2.25, 15.36, 41.27], [0.8, 0.53, 40.12], [6.68, 17.68, 40.08], [1.24, 15.9, 38.08], [6.24, 2.31, 38.05], [7.69, 17.14, 36.9], [0.75, 0.58, 36.04], [2.19, 15.41, 34.9], [7.19, 1.82, 34.87], [1.79, 0.03, 32.82], [7.68, 17.18, 32.87], [6.21, 2.32, 31.68], [2.34, 15.35, 30.83], [0.81, 0.42, 29.37], [6.68, 17.61, 29.83]], "largest_force_eV_per_A": 0.022}, "notes_on_the_results": {"warnings": ["In r²SCAN's narrower gaps the two crystals' bands overlap, so charge that passes between them may make the offsets too small.", "The comparison with measurements had no search of the whole zone, and took every spin–orbit shift from r²SCAN, so it doesn't test how the edges of LaAsTe are found here."]}, "run_times": ["structure search with the learned potential PET-MAD and D3 (240 atoms): 326 s on 16 vCPUs (Intel Xeon).", "r²SCAN+rVV10 potentials and edges of a bulk crystal in our DFT code, 2 runs (12 to 18 atoms): 10 to 13 s each on 16 vCPUs (AMD EPYC, Intel Xeon).", "HSE06 band edges of a bulk crystal in our DFT code, 2 runs (12 to 18 atoms): 24 to 25 s each on 16 vCPUs (AMD EPYC).", "r²SCAN+rVV10 relaxation of a slab in our DFT code (240 atoms): 1,462 s on 60 vCPUs (Intel Xeon).", "r²SCAN+rVV10 single point of a slab in our DFT code (240 atoms): 1,214 s on 60 vCPUs (Intel Xeon).", "r²SCAN+rVV10 relaxation of a slab in our DFT code, 2 runs (90 to 150 atoms): 111 to 497 s each on 16 vCPUs (AMD EPYC).", "r²SCAN+rVV10 single point of a slab in our DFT code, 2 runs (90 to 150 atoms): 343 to 375 s each on 16 vCPUs (AMD EPYC, Intel Xeon).", "r²SCAN+rVV10 relaxation of a slab in our DFT code, with no result as it stopped with an error, 2 runs: 508 to 683 s each on 16 vCPUs (Intel Xeon).", "HSE06 band edges of Ba₅Sb₄, at listed points and over the zone, in our DFT code (18 atoms): 44 s on 16 vCPUs (Intel Xeon).", "HSE06 band edges of LaAsTe, at listed points and over the zone, in our DFT code (12 atoms): 36 s on 16 vCPUs (AMD EPYC).", "HSE06 band edges of LaAsTe over the zone, without and with spin–orbit coupling, each started from r²SCAN, in our DFT code (12 atoms): 912 s on 16 vCPUs (Intel Xeon)."]}